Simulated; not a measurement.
{"formula": "Cs2ZrGe2O7", "space_group": "C2/c", "property": "band gap", "method": {"name": "HSE06, without phonons or spin–orbit coupling, but for the values that name the coupling", "program": "dft", "known_error": "In our tests on crystals other than halides to which it gave 4 to 6 eV, HSE06 missed 14 measured band gaps by 0.4 eV on average, nearly always too narrow, and 28 edges of absorption by as much, either way."}, "structure": {"cell": {"a": 10.17, "b": 5.84, "c": 13.755, "beta": 104.86}, "sites": [["Cs", "8f", 0.1479, 0.2266, 0.6805], ["Zr", "4c", 0.25, 0.25, 0], ["Ge", "8f", 0.0412, 0.2681, 0.3797], ["O", "4e", 0, 0.1902, 0.25], ["O", "8f", 0.1158, 0.2879, 0.0921], ["O", "8f", 0.1264, 0.4704, 0.8917], ["O", "8f", 0.1399, 0.036, 0.4342]], "relaxed_in": "r²SCAN", "starting_structure": "a guess, made by putting other elements into another crystal's structure, and relaxing or resizing it with learned potentials"}, "values": {"band_gap_eV": 5.81, "gap_type": "direct", "valence_top_at": "Γ", "conduction_bottom_at": "Γ", "least_direct_gap_eV": 5.81, "band_gap_with_spin_orbit_eV": 5.81}, "ground_state": {"method": "r²SCAN", "program": "dft", "energy_above_hull_meV_per_atom": 0, "band_gap_eV": 4.68, "magnetic_order": "none"}, "notes_on_the_results": {"notes": ["Spin–orbit coupling doesn't change the gap in r²SCAN on this structure, and so is taken not to change HSE06's."]}, "run_times": {"this_property": ["HSE06 single point with band energies (24 atoms, 15 k-points, bands at 5 k-points): 11 s on 16 vCPUs (AMD EPYC).", "r²SCAN+SOC single point with band energies (24 atoms, 30 k-points, with a search for the band edges over many further k-points): 58 s on 16 vCPUs (Intel Xeon).", "Together these used 18 vCPU-minutes.", "Of these, the runs added for a study of the band edges with spin–orbit coupling (methods run: r²SCAN+SOC) used 15 vCPU-minutes.", "A calculation may also rest on runs that weren't added for it."]}}